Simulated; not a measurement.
{"material": "P-4m2 AlGaAs₂(112) [zincblende (110)] on P31c Si₃N₄(10-10)", "family": "junctions of semiconductors and insulators", "design": {"substrate": "Si3N4 P31c", "film": "AlGaAs2", "fit": 1}, "method": "One abrupt interface between two stoichiometric slabs in vacuum, at 0 K, with the film strained to the substrate. Indices are on the axes of each space group's standard setting. Each crystal was relaxed beforehand in r²SCAN+rVV10 in VASP. The learned potential PET-MAD ranked its faces and endings, and with D3 chose the arrangement, and but for magnetic metals and some other magnets set the film's thinning and inner displacements and each slab's far face, which DFT holds as they are. r²SCAN+rVV10 in our DFT code (PAW, 480 eV, dipole correction) relaxed up to 6 Å on each side of the interface, and the same atoms of each slab alone, for up to three pairs of endings. The values are those of the pair with the highest work of separation less the cost of its two cuts, which is the potential's less what the bare slabs gain in DFT. Band edges are those of the unstrained bulk crystals in HSE06, plus any spin–orbit shift from r²SCAN in VASP, lined up by the atoms' potentials in each slab's middle, and followed to the interface along any field there.", "check_against_measurements": {"summary": "The valence offsets were compared with published measurements on 103 pairs, whatever face was measured, and the conduction offsets on 40, many of them derived from measured gaps. They were 0.91 and 0.93 eV off (root mean square). Half of the valence offsets were within 0.38 eV, but 19 missed by over 1 eV, and the worst by 3.9 eV. Sorted afterwards, those with a face that is said to be made neutral by a partly filled plane, or with a warning of a field, did no better than predicting no change, and those with a gap of over 6 eV were about 1.2 eV off. The work and the dipole are unchecked. About a fifth of the library was added after this comparison: most of its magnets, ordered alloys and semimetals, every crystal of over 24 atoms, and those with Pr, Nd or a noble gas.", "properties": {"valence offset": {"bar": "missed, with a mean error in a change of 0.92 eV, against a bar of 0.35 and 1.76 for predicting no change", "least_change_taken_as_resolved": "0.95 eV"}, "conduction offset": {"bar": "missed, with a mean error in a change of 0.70 eV, against a bar of 0.35 and 1.42 for predicting no change", "least_change_taken_as_resolved": "0.95 eV"}}}, "warnings": ["Only those faces of Si₃N₄ that have small cells were tried, so it may have one of lower energy.", "AlGaAs₂ is a small ordered cell, which stands for a crystal whose mixed atoms are usually disordered. Its gap and band edges may differ from a random one's by a few tenths of an eV.", "Nothing tests how far the two crystals would react in time, or whether this interface could be grown. Other faces, endings or oxygen contents can give very different values."], "caution": "Some of these results are doubtful; see the notes after them.", "substrate": {"formula": "Si3N4", "space_group": "P31c", "lattice_lengths_A": [7.744, 7.744, 5.614], "face": "(10-10)", "cells_in_the_ending": 1, "outer_planes_before_relaxing": "Si, SiN at 0.7 Å, N₄ at 1.2 Å, Si at 1.7 Å (the cut goes through a plane of Si₂, and leaves it partly filled, with Si)", "on_the_relaxed_bare_face": "each element's outermost atom lies at a depth of 0.0 Å for Si and 0.1 Å for N", "hse06_gap_eV": 6.14, "r2scan_rvv10_gap_without_spin_orbit_coupling_eV": 5.31, "spin_orbit_coupling_included": false, "bare_ionisation_energy_eV": 6.66, "bare_electron_affinity_eV": 0.52}, "film": {"formula": "AlGaAs2", "space_group": "P-4m2", "lattice_lengths_A": [3.996, 3.996, 5.672], "face": "(112)", "cells_in_the_ending": 1, "outer_planes_before_relaxing": "AlGaAs₂, AlGaAs₂ at 2.0 Å", "on_the_relaxed_bare_face": "each element's outermost atom lies at a depth of 0.0 Å for As, 0.7 Å for Al and 0.7 Å for Ga", "note": "The lattice lengths are the unstrained crystal's, and the bare levels the strained film's.", "hse06_gap_eV": 1.75, "r2scan_rvv10_gap_without_spin_orbit_coupling_eV": 1.46, "spin_orbit_coupling_included": true, "bare_ionisation_energy_eV": 5.39, "bare_electron_affinity_eV": 3.64}, "fit": "1 cell of AlGaAs₂(112) on 1 of Si₃N₄(10-10), with [1-10] along [0001], in 43.5 Å² and 128 atoms; the film is strained by −0.7% and −3.3% in the plane and +1.0% along its normal", "values": {"valence_offset_eV": 2.86, "conduction_offset_eV": -1.53, "work_of_separation_J_per_m2": 1.72, "shortest_distance_across_A": 1.91, "interface_dipole_eV": 1.59, "alignment": "straddling (type I), with the lower conduction edge in AlGaAs₂ and the higher valence edge in AlGaAs₂"}, "standard_errors": {}, "definitions": {"valence_offset_eV": "The film's valence edge less the substrate's.", "conduction_offset_eV": "The film's conduction edge less the substrate's.", "work_of_separation_J_per_m2": "The energy to part the interface into two relaxed slabs, with the film still strained.", "shortest_distance_across_A": "The shortest distance between an atom of the substrate and one of the film.", "interface_dipole_eV": "How far joining raises the film's levels against the substrate's, from where a common vacuum level puts them."}, "search": ["the learned potential PET-MAD, with D3's dispersion, relaxed 64 placings of 2 pairs of endings, and has a work of separation of 1.77 J/m² for this one", "Si₃N₄ ends, before relaxing and in one cell of its face, in Si, SiN at 0.7 Å, N₄ at 1.2 Å, Si at 1.7 Å (the cut goes through a plane of Si₂, and leaves it partly filled, with Si)", "AlGaAs₂ ends, before relaxing and in one cell of its face, in AlGaAs₂, AlGaAs₂ at 2.0 Å", "AlGaAs₂'s indices are on its ordered cell's axes, and its (112) is the (110) face of its parent zincblende"], "other_endings": ["in the same DFT with Si₃N₄ ending in N₂, Si₂N at 0.5 Å, Si at 1.1 Å, Si at 1.7 Å (the cut goes through a plane of N₄, and leaves it partly filled, with N₂), which ranks 0.06 J/m² behind: valence offset +1.59 eV, conduction offset −2.80 eV, dipole −1.46 eV and work of separation 1.89 J/m², with a bare ionisation energy of 8.44 eV for Si₃N₄ and Al–N nearest across (its joined cell's furthest atom, of As, moved 0.72 Å; less sure, for a rearranged bare slab)"], "bonding": "shortest distance across 1.91 Å (Al–N, the film's atom first); contacts within 1.17 times their covalent radii and 0.7 Å of both atoms' shortest: Al–N 4.6 per nm² at 1.91–1.95 Å, As–Si 2.3 per nm² at 2.25 Å", "structure": {"cell_A": [[5.614, 0.0, 0.0], [0.0, 7.744, 0.0], [0.0, 0.0, 56.0]], "symbols": "Si Si N N N N N Si Si Si Si N N N N N N Si Si Si Si N N N N N Si Si Si Si N N N N N Si Si Si Si N N N N N N Si Si Si Si N N N N N Si Si Si Si N N N N N Si Si Si Si N N N N N N Si Si Si Si N N N N N Si Si As Ga Al As As Ga Al As As Ga Al As As Ga Al As As Ga Al As As Ga Al As As Ga Al As As Ga Al As As Ga Al As As Ga Al As As Ga Al As", "substrate_atoms": 84, "positions_from_the_learned_potential_A": [[5.57, 0.75, 7.44], [2.64, 2.34, 8.06], [1.6, 1.05, 7.58], [4.28, 1.63, 7.91], [2.19, 3.83, 7.71], [0.08, 6.88, 7.93], [2.95, 6.31, 8.29], [1.68, 7.31, 8.54], [4.45, 6.42, 9.05], [4.41, 1.58, 9.73], [2.66, 4.72, 9.03], [4.35, 4.86, 9.73], [2.89, 2.3, 9.88], [1.59, 7.73, 10.21], [4.46, 7.7, 10.22], [0.17, 2.43, 10.22], [1.47, 4.97, 10.34], [5.58, 4.11, 10.65], [1.6, 1.61, 10.74], [1.62, 6.41, 11.29], [4.44, 7.4, 11.9], [0.22, 6.51, 12.31], [3.02, 6.5, 12.29], [5.3, 3.87, 12.39], [1.53, 1.69, 12.46], [4.34, 1.16, 12.77], [5.61, 2.3, 13.04], [5.61, 5.22, 13.42], [2.81, 1.35, 13.59], [2.81, 6.17, 13.97], [1.53, 5.03, 14.24], [4.34, 5.56, 14.55], [2.49, 7.74, 14.62], [0.22, 2.66, 14.72], [3.02, 2.63, 14.74], [1.64, 3.56, 15.16], [4.45, 2.56, 15.74], [4.45, 5.5, 16.28], [2.81, 0.22, 16.31], [4.34, 1.03, 16.55], [3.02, 6.32, 16.84], [1.64, 3.87, 16.86], [4.45, 3.87, 16.86], [0.22, 6.32, 16.88], [1.53, 1.03, 17.16], [5.61, 0.22, 17.41], [1.64, 5.5, 17.44], [1.64, 2.56, 17.98], [4.45, 3.56, 18.56], [0.22, 2.63, 18.97], [3.02, 2.66, 18.99], [5.3, 0.0, 19.09], [1.53, 5.56, 19.17], [4.34, 5.03, 19.47], [5.61, 6.17, 19.74], [5.61, 1.35, 20.13], [2.81, 5.22, 20.29], [2.81, 2.3, 20.68], [1.53, 1.16, 20.95], [4.36, 1.72, 21.28], [2.48, 3.88, 21.34], [0.22, 6.51, 21.43], [3.03, 6.5, 21.44], [1.64, 7.41, 21.84], [4.45, 6.43, 22.44], [4.4, 1.62, 23.0], [2.79, 4.11, 23.03], [4.31, 4.93, 23.32], [2.98, 2.45, 23.51], [1.61, 7.72, 23.51], [4.46, 7.74, 23.55], [0.08, 2.45, 23.86], [1.54, 4.89, 23.94], [5.57, 4.25, 24.3], [1.63, 1.58, 24.07], [1.62, 6.45, 24.73], [4.46, 7.34, 25.25], [0.19, 6.41, 25.68], [2.92, 6.82, 25.76], [5.23, 3.86, 25.96], [1.47, 1.55, 25.77], [4.3, 1.08, 26.18], [5.48, 2.21, 25.82], [2.65, 0.62, 26.63], [2.14, 4.07, 48.56], [0.92, 5.99, 47.84], [0.92, 2.14, 47.86], [2.11, 0.19, 48.55], [4.74, 2.12, 46.26], [3.29, 4.05, 46.37], [3.28, 0.2, 46.39], [4.73, 6.0, 46.25], [1.96, 0.17, 44.29], [0.52, 2.11, 44.25], [0.5, 5.99, 44.24], [1.95, 4.06, 44.28], [4.74, 5.97, 42.24], [3.31, 0.18, 42.25], [3.29, 4.05, 42.25], [4.74, 2.13, 42.25], [1.93, 4.04, 40.22], [0.5, 5.99, 40.22], [0.48, 2.12, 40.23], [1.93, 0.2, 40.23], [4.74, 2.11, 38.2], [3.31, 4.06, 38.2], [3.29, 0.19, 38.21], [4.74, 6.01, 38.21], [1.93, 0.18, 36.18], [0.5, 2.13, 36.18], [0.48, 6.01, 36.18], [1.93, 4.08, 36.19], [4.74, 6.0, 34.16], [3.31, 0.2, 34.16], [3.29, 4.08, 34.16], [4.74, 2.15, 34.17], [1.9, 4.1, 32.18], [0.44, 6.01, 32.01], [0.52, 2.12, 32.19], [1.96, 0.17, 32.15], [4.62, 2.25, 30.3], [3.2, 4.26, 30.14], [3.44, 0.14, 30.18], [4.85, 5.97, 29.8], [1.67, 0.04, 28.58], [0.93, 2.29, 28.9], [0.23, 5.19, 27.17], [2.21, 4.01, 27.94]], "relaxed_positions_A": [[5.57, 0.75, 7.44], [2.64, 2.34, 8.06], [1.6, 1.05, 7.58], [4.28, 1.63, 7.91], [2.19, 3.83, 7.71], [0.08, 6.88, 7.93], [2.95, 6.31, 8.29], [1.68, 7.31, 8.54], [4.45, 6.42, 9.05], [4.41, 1.58, 9.73], [2.66, 4.72, 9.03], [4.35, 4.86, 9.73], [2.89, 2.3, 9.88], [1.59, 7.73, 10.21], [4.46, 7.7, 10.22], [0.17, 2.43, 10.22], [1.47, 4.97, 10.34], [5.58, 4.11, 10.65], [1.6, 1.61, 10.74], [1.62, 6.41, 11.29], [4.44, 7.4, 11.9], [0.22, 6.51, 12.31], [3.02, 6.5, 12.29], [5.3, 3.87, 12.39], [1.53, 1.69, 12.46], [4.34, 1.16, 12.77], [5.61, 2.3, 13.04], [5.61, 5.22, 13.42], [2.81, 1.35, 13.59], [2.81, 6.17, 13.97], [1.53, 5.03, 14.24], [4.34, 5.56, 14.55], [2.49, 7.74, 14.62], [0.22, 2.66, 14.72], [3.02, 2.63, 14.74], [1.64, 3.56, 15.16], [4.45, 2.56, 15.74], [4.45, 5.5, 16.28], [2.81, 0.22, 16.31], [4.34, 1.03, 16.55], [3.02, 6.32, 16.84], [1.64, 3.87, 16.86], [4.45, 3.87, 16.86], [0.22, 6.32, 16.88], [1.53, 1.03, 17.16], [5.61, 0.22, 17.41], [1.64, 5.5, 17.44], [1.64, 2.56, 17.98], [4.45, 3.56, 18.56], [0.22, 2.63, 18.97], [3.02, 2.66, 18.99], [5.3, 0.0, 19.09], [1.53, 5.56, 19.17], [4.34, 5.03, 19.47], [5.61, 6.17, 19.74], [5.61, 1.35, 20.13], [2.81, 5.22, 20.29], [2.81, 2.3, 20.68], [1.53, 1.16, 20.95], [4.36, 1.72, 21.27], [2.49, 3.88, 21.34], [0.21, 6.51, 21.42], [3.03, 6.5, 21.44], [1.63, 7.41, 21.84], [4.44, 6.44, 22.44], [4.41, 1.63, 23.01], [2.79, 4.12, 23.03], [4.31, 4.93, 23.32], [2.97, 2.45, 23.51], [1.61, 7.72, 23.51], [4.46, 7.75, 23.55], [0.08, 2.46, 23.86], [1.54, 4.91, 23.93], [5.57, 4.27, 24.33], [1.63, 1.59, 24.08], [1.62, 6.45, 24.74], [4.47, 7.34, 25.26], [0.18, 6.38, 25.67], [2.92, 6.83, 25.76], [5.25, 3.87, 25.98], [1.47, 1.54, 25.77], [4.31, 1.08, 26.19], [5.5, 2.22, 25.87], [2.66, 0.63, 26.66], [2.12, 4.04, 48.59], [0.9, 5.95, 47.87], [0.9, 2.1, 47.89], [2.09, 0.15, 48.58], [4.72, 2.08, 46.29], [3.27, 4.02, 46.4], [3.26, 0.16, 46.42], [4.7, 5.97, 46.28], [1.94, 0.14, 44.32], [0.5, 2.08, 44.27], [0.48, 5.96, 44.27], [1.93, 4.03, 44.31], [4.72, 5.94, 42.27], [3.29, 0.14, 42.27], [3.27, 4.01, 42.28], [4.71, 2.09, 42.28], [1.91, 4.01, 40.25], [0.48, 5.96, 40.25], [0.46, 2.09, 40.25], [1.91, 0.16, 40.26], [4.72, 2.08, 38.23], [3.29, 4.03, 38.23], [3.27, 0.16, 38.23], [4.71, 5.98, 38.24], [1.91, 0.15, 36.2], [0.48, 2.1, 36.21], [0.46, 5.97, 36.21], [1.91, 4.05, 36.22], [4.72, 5.96, 34.18], [3.29, 0.17, 34.19], [3.27, 4.04, 34.19], [4.71, 2.12, 34.2], [1.88, 4.06, 32.2], [0.43, 5.97, 32.05], [0.49, 2.09, 32.21], [1.94, 0.14, 32.18], [4.59, 2.19, 30.29], [3.18, 4.2, 30.16], [3.41, 0.07, 30.21], [4.84, 5.9, 29.81], [1.64, -0.01, 28.57], [0.89, 2.23, 28.91], [0.21, 5.21, 27.23], [2.18, 3.96, 27.94]], "largest_force_eV_per_A": 0.031}, "notes_on_the_results": {"warnings": ["The slab of Si₃N₄ carries a field, by which its levels are put 0.19 eV lower at the interface than in its middle. The values are less sure for that.", "Alone, the slab of Si₃N₄ has states deep in its gap, as a face that isn't fully reconstructed does. Its bare levels, the dipole and the work may therefore be far from a real surface's, and so may the line-up where the crystals hardly bond.", "The joined cell has rearranged, moving an atom of Al in AlGaAs₂ by 1.2 Å, and another search could end elsewhere."]}, "run_times": ["structure search with the learned potential PET-MAD and D3 (128 atoms): 529 s on 16 vCPUs (AMD EPYC).", "r²SCAN+rVV10 potentials and edges of a bulk crystal in our DFT code, 2 runs (4 to 28 atoms): 7 to 8 s each on 16 vCPUs (AMD EPYC, Intel Xeon).", "HSE06 band edges of a bulk crystal in our DFT code, 2 runs (4 to 28 atoms): 9 to 12 s each on 16 vCPUs (AMD EPYC).", "r²SCAN+rVV10 relaxation of a slab in our DFT code, 5 runs (44 to 128 atoms): 49 to 496 s each on 16 vCPUs (AMD EPYC, Intel Xeon).", "r²SCAN+rVV10 single point of a slab in our DFT code, 5 runs (44 to 128 atoms): 34 to 236 s each on 16 vCPUs (AMD EPYC, Intel Xeon)."]}